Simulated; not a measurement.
{"material": "amorphous Al₅₇Si₂₆Y₁₇ oxide", "family": "silicate, aluminate and oxynitride glasses", "design": {"Al": 57, "Mg": 0, "Sr": 0, "La": 0, "Y": 17, "Sc": 0, "Ta": 0, "Ti": 0, "nitrogen": 0}, "nominal_atomic_percent": {"Al": 21.67, "Si": 9.89, "Y": 6.46, "O": 61.98}, "method": "One small cell of this glass, which a learned potential quenched from the melt. r²SCAN in the DFT code relaxed the atoms without spin, in a cell whose volume the potential had set, and HSE06 was run on the result. A gap lies between a cell's highest filled and lowest empty levels at Γ, so tail and defect states count. The formation energy is from the elements' crystals and O₂ and N₂ molecules, with no correction. The quench is many orders of magnitude faster than any real melt's, and the glass has no hydrogen or pores, so a deposited film may be denser or lighter. This composition may crystallise or unmix when it is really melted.", "check_against_measurements": "None of these values has been checked against measurements.", "atoms_in_the_cell": {"Al": 17, "O": 49, "Si": 8, "Y": 5}, "shows_crystalline_order": false, "formation_energy_ev_per_atom": -3.191, "r2scan_gap_ev": 4.277, "hse06_gap_ev": 5.392, "relaxation": {"converged": true, "steps": 6, "energy_change_ev": -0.062, "largest_force_left_ev_per_angstrom": 0.034}, "structure_from_the_learned_potential": {"cubic_cell_side_angstrom": 10.028, "positions_angstrom": {"Al": [[7.589, 8.579, 2.728], [0.061, 1.237, 9.263], [8.214, 8.8, 9.825], [5.351, 8.888, 0.65], [7.214, 1.209, 7.714], [6.235, 8.622, 7.525], [4.684, 2.207, 4.113], [5.632, 6.32, 5.918], [8.13, 5.811, 1.226], [0.593, 9.294, 1.528], [9.652, 4.049, 3.652], [1.478, 3.619, 9.426], [0.783, 2.202, 2.19], [8.224, 6.285, 8.022], [7.559, 1.834, 2.748], [5.373, 6.642, 2.815], [0.251, 6.755, 3.36]], "O": [[2.829, 7.006, 8.726], [7.639, 9.552, 8.366], [7.591, 4.281, 0.564], [1.164, 1.08, 5.706], [2.448, 4.348, 0.799], [7.83, 4.599, 8.048], [7.071, 6.755, 2.293], [9.744, 6.639, 7.266], [0.381, 7.847, 4.961], [2.664, 4.36, 8.243], [6.319, 8.414, 3.975], [3.25, 1.219, 7.56], [4.544, 3.067, 0.137], [9.092, 2.646, 2.473], [0.318, 5.429, 4.789], [1.929, 8.636, 0.677], [8.496, 2.121, 8.889], [4.709, 0.491, 4.426], [6.926, 7.052, 7.113], [1.014, 0.076, 8.173], [9.496, 8.21, 2.519], [6.626, 10.002, 6.27], [3.979, 3.221, 5.357], [4.952, 8.246, 6.151], [3.859, 2.866, 2.69], [1.919, 6.507, 2.936], [5.83, 1.577, 8.734], [4.562, 7.78, 1.703], [6.496, 1.739, 1.394], [8.347, 6.997, 9.749], [9.516, 9.883, 0.286], [8.034, 0.239, 3.377], [9.949, 4.377, 9.574], [9.328, 5.472, 2.523], [1.28, 3.442, 3.342], [5.182, 8.543, 8.957], [0.951, 0.515, 2.705], [4.558, 5.242, 1.869], [2.163, 6.173, 6.285], [6.69, 4.96, 5.435], [0.95, 2.489, 8.036], [8.733, 3.298, 4.961], [4.674, 6.202, 4.361], [1.097, 2.096, 0.452], [6.718, 2.561, 6.607], [7.034, 9.05, 1.084], [4.41, 0.376, 0.539], [4.551, 5.526, 7.131], [6.459, 2.66, 3.98]], "Si": [[1.659, 1.285, 7.198], [5.603, 9.372, 5.102], [5.393, 1.658, 0.264], [7.187, 3.46, 5.318], [3.881, 3.84, 1.412], [0.582, 6.553, 5.959], [8.452, 3.795, 9.293], [3.043, 5.834, 7.658]], "Y": [[9.912, 9.977, 4.502], [3.018, 9.294, 8.907], [2.791, 6.645, 1.0], [4.565, 3.099, 7.444], [2.82, 4.842, 4.257]]}}, "structure_relaxed_by_dft": {"cubic_cell_side_angstrom": 10.028, "positions_angstrom": {"Al": [[7.585, 8.576, 2.74], [0.053, 1.239, 9.259], [8.204, 8.808, 9.834], [5.345, 8.901, 0.657], [7.203, 1.21, 7.72], [6.23, 8.623, 7.524], [4.698, 2.213, 4.116], [5.635, 6.323, 5.902], [8.119, 5.802, 1.236], [0.585, 9.283, 1.52], [9.654, 4.021, 3.646], [1.475, 3.624, 9.422], [0.784, 2.192, 2.181], [8.215, 6.28, 8.016], [7.566, 1.804, 2.757], [5.368, 6.647, 2.816], [0.247, 6.733, 3.36]], "O": [[2.844, 7.01, 8.717], [7.651, 9.55, 8.362], [7.582, 4.287, 0.555], [1.143, 1.139, 5.703], [2.462, 4.344, 0.793], [7.842, 4.598, 8.047], [7.071, 6.756, 2.305], [9.76, 6.596, 7.283], [0.35, 7.812, 4.97], [2.672, 4.362, 8.231], [6.318, 8.406, 4.001], [3.225, 1.248, 7.558], [4.571, 3.076, 0.144], [9.095, 2.626, 2.481], [0.341, 5.402, 4.783], [1.915, 8.638, 0.646], [8.491, 2.131, 8.89], [4.714, 0.499, 4.428], [6.934, 7.064, 7.094], [1.005, 0.093, 8.155], [9.501, 8.196, 2.517], [6.597, 10.005, 6.293], [3.985, 3.219, 5.367], [4.937, 8.249, 6.157], [3.882, 2.909, 2.702], [1.914, 6.502, 2.923], [5.814, 1.567, 8.733], [4.554, 7.799, 1.715], [6.505, 1.707, 1.395], [8.327, 7.0, 9.744], [9.507, 9.888, 0.29], [8.059, 0.217, 3.398], [9.946, 4.385, 9.606], [9.322, 5.454, 2.524], [1.287, 3.435, 3.319], [5.184, 8.556, 8.961], [0.963, 0.5, 2.695], [4.546, 5.275, 1.844], [2.168, 6.171, 6.281], [6.693, 4.963, 5.418], [0.921, 2.51, 8.04], [8.75, 3.299, 4.978], [4.664, 6.188, 4.353], [1.102, 2.082, 0.442], [6.727, 2.567, 6.606], [7.028, 9.05, 1.096], [4.4, 0.388, 0.542], [4.555, 5.523, 7.118], [6.475, 2.655, 3.983]], "Si": [[1.635, 1.32, 7.195], [5.587, 9.372, 5.11], [5.396, 1.659, 0.272], [7.202, 3.466, 5.319], [3.897, 3.86, 1.404], [0.572, 6.513, 5.965], [8.46, 3.806, 9.297], [3.056, 5.835, 7.653]], "Y": [[9.964, 9.961, 4.503], [3.01, 9.304, 8.888], [2.795, 6.65, 1.001], [4.58, 3.115, 7.445], [2.816, 4.84, 4.266]]}}, "run_times": ["a learned potential's quench at 7 K/ps in LAMMPS, 4 melts to a run, 4 runs (397 to 400 atoms): 4,250 to 4,301 s each on 4 vCPUs (AMD EPYC).", "a learned potential's quench of 6 small cells in LAMMPS (79 atoms): 260 s on 4 vCPUs (AMD EPYC).", "r²SCAN relaxation, 6 runs (79 to 81 atoms): 23 to 72 s each on 16 vCPUs (AMD EPYC, Intel Xeon).", "r²SCAN single point, 6 runs (79 to 81 atoms): 7 to 19 s each on 16 vCPUs (AMD EPYC, Intel Xeon).", "HSE06 single point, 6 runs (79 to 81 atoms): 12 to 44 s each on 16 vCPUs (AMD EPYC, Intel Xeon)."]}